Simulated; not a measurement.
{"formula": "Y2(SeO3)3", "space_group": "P6_3/m", "property": "orbital make-up of the electronic states", "method": {"name": "r²SCAN, with Löwdin's projections of the states", "program": "our DFT code", "known_error": "In our tests on 61 crystals, our DFT code and VASP agreed within 0.05 eV on a centre and 1 point on a share nine times in ten, but another choice of orbitals often changes a share by 10 to 60% of itself, and typically moves a centre by 0.1 eV, or by 0.3 for an early metal's d and 0.7 for a metal's p."}, "notes": ["Our DFT code projects the states on free atoms' orbitals, made orthogonal by Löwdin's method, and our own script averages over energy, so counts and shares are approximate.", "A shell's centre is the mean energy of the middle 80% of its filled states, over all its element's atoms, and its marks are the means around their 10% and 90% points. Its count includes its share of the bonds, so a formally empty shell has one too.", "What a shell has below the lowest energy that is counted, as in the 2s bands of N, O and F, is left out, so its count can be short.", "Energies are from the valence-band top, and states are counted down to −12 eV. A shell may have gaps between its marks, so its centre is a mean and needn't be a level. Weight in a distant band can pull a mark far out, and the centre too.", "The shares of the highest filled and the lowest empty state are means over any states that are degenerate with them. Those within 0.3 eV can differ, since a flatter band nearby can outweigh that state.", "The rest of the states lies in shells that aren't named, such as most elements' outer s, or in no orbital, as between the atoms. Most metals' empty p shells aren't projected on, so their neighbours' counts and shares take in part of that weight.", "The d shell of Y is wide enough to take in part of the neighbours' states, so its weight in the filled states can be too high.", "These states are calculated without spin–orbit coupling, which would split Se 4p.", "The remaining notes are on the crystal's structure and ground state.", "The gap in r²SCAN is typically 20 to 30% too narrow, by our tests."], "caution": "The crystal's structure or ground state is in some doubt; see the notes after the results.", "values": {"filled_shells": {"Y 4d": {"electrons_per_atom": 1.2, "centre_eV": -2.83, "lower_mark_eV": -6.6, "upper_mark_eV": -0.7}, "Se 4p": {"electrons_per_atom": 2.1, "centre_eV": -4.36, "lower_mark_eV": -5.6, "upper_mark_eV": -0.9}, "O 2p": {"electrons_per_atom": 4.9, "centre_eV": -2.12, "lower_mark_eV": -5.5, "upper_mark_eV": -0.4}}, "shares_within_0.3_eV_of_the_valence_band_top_percent": {"O 2p": 74, "Se 4p": 11, "Y 4d": 2, "the rest": 13}, "shares_within_0.3_eV_of_the_conduction_band_bottom_percent": {"Y 4d": 37, "Se 4p": 34, "O 2p": 12, "the rest": 17}, "shares_of_the_highest_filled_state_percent": {"O 2p": 76, "Se 4p": 9, "Y 4d": 2, "the rest": 12}, "shares_of_the_lowest_empty_state_percent": {"Y 4d": 62, "Se 4p": 13, "O 2p": 8, "the rest": 17}}, "structure": {"cell": {"a": 8.57, "c": 8.173}, "sites": [["Y", "4f", "1/3", "2/3", 0.0388], ["Se", "6h", 0.297, 0.0279, 0.25], ["O", "6h", 0.1403, 0.4916, 0.25], ["O", "12i", 0.1503, 0.7334, 0.5884]], "relaxed_in": "r²SCAN", "starting_structure": "a guess, made by putting other elements into another crystal's structure, and relaxing or resizing it with learned potentials"}, "ground_state": {"method": "r²SCAN", "program": "our DFT code", "energy_above_hull_meV_per_atom": 48, "magnetic_order": "none"}, "notes_on_the_results": {"notes": ["The remaining notes are on the crystal's structure and ground state.", "The crystal lies 48 meV per atom above another structure of this formula, one built by analogy with a form of Ho₂Se₃O₉, in space group P-1."]}, "run_times": {"this_property": ["Our DFT code, r²SCAN single point with density of states (28 atoms, 48 k-points, 448-point k-mesh for the density of states): 39 s on 16 vCPUs (AMD EPYC)."]}}